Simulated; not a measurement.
{"formula": "Nb10Sn7", "space_group": "P-31m", "property": "plasma frequency and Fermi velocity", "method": {"name": "r²SCAN", "program": "The DFT code and BoltzTraP2 26.3.1", "known_error": "In our tests on 28 metals, its plasma frequencies missed the measured ones by 13% in the median and were mostly too high, most of all in the magnets Fe and FeSn, at 1.7 and 2.6 times the measured."}, "notes": ["BoltzTraP2 interpolated the bands from 214 irreducible k-points. The sums over the Fermi surface are at 300 K, without spin–orbit coupling. The plasma frequency is Drude's, unscreened. All electrons are taken to have one mean free path λ, which isn't calculated. Correlations that make electrons heavier are left out."], "structure": {"cell": {"a": 8.264, "c": 5.643}, "sites": [["Nb", "2c", "1/3", "2/3", 0], ["Nb", "2d", "1/3", "2/3", 0.5], ["Nb", "6k", 0.2631, 0, 0.29], ["Sn", "1a", 0, 0, 0], ["Sn", "6k", 0.3901, 0, 0.7641]], "relaxed_in": "r²SCAN", "starting_structure": "a guess, made by putting other elements into another crystal's structure, and relaxing or resizing it with learned potentials"}, "values": {"plasma_frequency_eV": 2.64, "rms_fermi_velocity_1e5_m_per_s": 2.77, "resistivity_times_mean_free_path_1e-16_ohm_m2": 20.7, "lowest_plasma_frequency_eV": 2.57, "highest_plasma_frequency_eV": 2.75, "resistivity_times_mean_free_path_along_best_axis_1e-16_ohm_m2": 19.1, "resistivity_times_mean_free_path_along_worst_axis_1e-16_ohm_m2": 21.6}, "ground_state": {"method": "r²SCAN", "program": "dft", "energy_above_hull_meV_per_atom": 70, "magnetic_order": "none"}, "notes_on_the_results": {"notes": ["The plasma frequency is 2.57 eV in the ab plane and 2.75 along c, with a root mean square of 2.64. On their own k-mesh, these sums have 0.68 states per eV and atom at the Fermi level.", "The resistivity times λ is 21.6 × 10⁻¹⁶ Ω m² in the ab plane and 19.1 along c, with a harmonic mean of 20.7."]}, "run_times": {"this_property": ["r²SCAN single point with band energies, 5 runs (17 atoms, 175 k-points): from 9 s (bands at 44 k-points) to 56 s (bands at 320 k-points) on 16 vCPUs, summing to 2.4 min.", "BoltzTraP2, band interpolation and Boltzmann transport, 3 runs (17 atoms, 8 bands): from 2 s (214 irreducible k-points) to 3 s (95 irreducible k-points) on 4 vCPUs (Intel Xeon), summing to 8 s.", "Together these used 39 vCPU-minutes."]}}